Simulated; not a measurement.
{"formula": "AgZn2GaTe4", "space_group": "I-42m", "property": "Raman spectrum", "method": {"name": "harmonic modes at Γ, from force constants by displacements in r²SCAN+rVV10, and Born charges and Raman tensors by perturbation theory in r²SCAN, with Placzek's formula for a powder's areas at 532 nm and 300 K, off resonance", "program": "The DFT code, with our own scripts for the modes, their symmetries and their areas", "known_error": "In our tests on 40 insulators, half of 110 measured Raman lines were met within 1.4%, and nine in ten within 7%; the line of largest area was the one that is measured strongest in 8 of 10 crystals (whose spectra we took from memory), and no efficiency was set against a measured one."}, "notes": ["Strongest means of largest area. Widths aren't calculated, and a narrow line may stand taller.", "Only a few kinds of bond are examined in naming a mode's motion, so it may also stretch others.", "Stability away from Γ wasn't calculated.", "The values leave out spin–orbit coupling.", "The remaining notes are on the crystal's structure and ground state.", "r²SCAN+rVV10 puts Cu's and Ag's filled d levels too high, so such a compound's gap is typically 0.6 to 1.1 eV too narrow, and can close.", "With spin–orbit coupling a gap in r²SCAN+rVV10 is usually too narrow, so it needn't be nearer the real one than the gap without."], "caution": "Some of these results are doubtful; see the notes after them.", "values": {"lines_allowed_by_symmetry": 14, "strongest_line_cm-1": 132, "strongest_line_percent_of_area": 36, "strongest_line_efficiency_1e-9_per_cm_per_sr": 2400, "total_efficiency_1e-9_per_cm_per_sr": 6600, "lines": [{"frequency_cm-1": 41, "symmetry": "E", "area_percent_of_strongest": null, "kinetic_energy_and_motion": "Te 47%, Ag 33%, Zn 20%"}, {"frequency_cm-1": 60, "symmetry": "B2", "area_percent_of_strongest": 3, "kinetic_energy_and_motion": "Ag 50%, Te 34%, Ga 15%"}, {"frequency_cm-1": 65, "symmetry": "B1", "area_percent_of_strongest": 5, "kinetic_energy_and_motion": "Zn 57%, Te 43%"}, {"frequency_cm-1": 71, "symmetry": "E", "area_percent_of_strongest": 34, "kinetic_energy_and_motion": "Te 54%, Zn 23%, Ga 20%"}, {"frequency_cm-1": 130, "symmetry": "E", "area_percent_of_strongest": 8, "kinetic_energy_and_motion": "Ag 49%, Te 32%, Zn 17%"}, {"frequency_cm-1": 132, "symmetry": "A1", "area_percent_of_strongest": 100, "kinetic_energy_and_motion": "Te 100%"}, {"frequency_cm-1": 140, "symmetry": "B2", "area_percent_of_strongest": 23, "kinetic_energy_and_motion": "Te 53%, Ag 37%"}, {"frequency_cm-1": 145, "symmetry": "A1", "area_percent_of_strongest": 76, "kinetic_energy_and_motion": "Te 100%"}, {"frequency_cm-1": 172, "symmetry": "E", "area_percent_of_strongest": 13, "kinetic_energy_and_motion": "Zn 65%, Te 33%; stretches Zn–Te"}, {"frequency_cm-1": 174, "symmetry": "B2", "area_percent_of_strongest": "<1", "kinetic_energy_and_motion": "Zn 80%, Te 20%; stretches Zn–Te"}, {"frequency_cm-1": 176, "symmetry": "B1", "area_percent_of_strongest": 2, "kinetic_energy_and_motion": "Te 57%, Zn 43%; stretches Zn–Te"}, {"frequency_cm-1": 177, "symmetry": "E", "area_percent_of_strongest": 3, "kinetic_energy_and_motion": "Zn 58%, Te 42%; stretches Zn–Te"}, {"frequency_cm-1": 203, "symmetry": "E", "area_percent_of_strongest": 2, "kinetic_energy_and_motion": "Ga 68%, Te 31%; stretches Ga–Te"}, {"frequency_cm-1": 210, "symmetry": "B2", "area_percent_of_strongest": 4, "kinetic_energy_and_motion": "Ga 67%, Te 31%; stretches Ga–Te"}], "optical_modes_by_where_symmetry_allows_them": {"Raman": "2A1 + 2B1", "Raman and infrared": "4B2 + 6E", "neither Raman nor infrared": "A2"}, "mean_electronic_permittivity": 8.77}, "structure": {"cell": {"a": 6.201, "c": 12.104}, "sites": [["Ag", "2a", 0, 0, 0], ["Zn", "4d", 0, 0.5, 0.25], ["Ga", "2b", 0, 0, 0.5], ["Te", "8i", 0.2411, 0.2411, 0.3717]], "relaxed_in": "r²SCAN+rVV10", "starting_structure": "a guess, made by putting other elements into a structure that a learned potential had relaxed, and scaling its cell"}, "ground_state": {"method": "r²SCAN+rVV10", "program": "dft", "energy_above_hull_meV_per_atom": 5, "magnetic_order": "none"}, "notes_on_the_results": {"notes": ["Its lines under 50 cm⁻¹ aren't counted among the strongest, in the shares or in the efficiencies. They lie close to the laser's own line, and their areas go nearly as the inverse square of an unsure frequency. As calculated, and in percent of the strongest line above 50 cm⁻¹, the area is 10 at 41 cm⁻¹.", "The line at 145 cm⁻¹ is 76% as strong as the strongest, so the calculation's error could make them change places.", "In the vibration at 132 cm⁻¹, with the largest move of an atom taken as 0.1 Å, the first-order changes of length include +0.04 Å for Ga–Te (2.62 Å long), +0.02 Å for Zn–Te (2.64 Å long) and −0.10 Å for Ag–Te (2.75 Å long).", "With a least direct gap of only 1.26 eV in r²SCAN+rVV10, the Raman strengths are rough, and in our test a gap of 1.2 eV gave ZnO the wrong strongest line. They grow fast as a gap narrows, so any error in the gap shows in them, and a laser of 2.33 eV that is near the real gap, or above it, gives other strengths, by resonance.", "Polar modes are given at their transverse frequencies, with only the Raman area that is scattered within about 15 cm⁻¹ of those. Their longitudinal and oblique waves scatter at other frequencies, up to 220 cm⁻¹, and are left out of the lines, the total and the shares."]}, "run_times": {"this_property": ["r²SCAN+rVV10 finite-difference Γ-point phonons with their ground state (8 atoms, 5×5×5 k-mesh): 62 s on 16 vCPUs (AMD EPYC).", "r²SCAN DFPT permittivity and Born charges with their ground state (8 atoms, 5×5×5 k-mesh, further k-points of its own for the field's response): 54 s on 16 vCPUs (AMD EPYC).", "r²SCAN DFPT Raman tensors and χ⁽²⁾ with their ground state (8 atoms, 4×4×4 k-mesh, 9×9×9 k-mesh for the density and further k-points of its own for the field's response): 8.2 min on 16 vCPUs (AMD EPYC).", "Together these used 2.7 vCPU-hours."]}}